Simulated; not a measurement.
{"formula": "La2CuP2O", "space_group": "C2/m", "property": "infrared spectrum", "method": {"name": "r²SCAN, from the harmonic vibrations at Γ and the Born charges", "program": "dft", "known_error": "In our tests of r²SCAN on 200 measured infrared and Raman lines of 41 crystals, half of the frequencies were within 1.6% and nine in ten within 7%, soft ones worst, but no intensity was compared with a measurement."}, "notes": ["By symmetry, the optical modes are 12Ag + 6Bg, seen in Raman spectra alone; and 5Au + 10Bu, seen in infrared spectra alone.", "Only a few kinds of bond are examined in naming a mode's motion, so it may also stretch others.", "The lines are at their harmonic, transverse frequencies. Stability away from Γ wasn't calculated. Intensities are areas, averaged over directions and for a mole of the formula as it's written. A relative one has the largest as 100, and is null where symmetry forbids the line. Brackets give the direction of the field that is absorbed. Only the main shares of the kinetic energy are given.", "The remaining notes are on the crystal's structure and ground state.", "r²SCAN puts Cu's and Ag's filled d levels too high, so such a compound's gap is typically 0.6 to 1.1 eV too narrow, and can close."], "caution": "Some of these results are doubtful; see the notes after them.", "structure": {"cell": {"a": 15.122, "b": 4.153, "c": 10.043, "beta": 129.88}, "sites": [["La", "4i", 0.1287, 0, 0.4516], ["La", "4i", 0.173, 0, 0.1131], ["Cu", "4i", 0.4056, 0, 0.1897], ["P", "4i", 0.1437, 0, 0.7737], ["P", "4i", 0.4651, 0, 0.8632], ["O", "4i", 0.2776, 0, 0.424]], "relaxed_in": "r²SCAN", "starting_structure": "a guess, made by putting other elements into another crystal's structure, and relaxing or resizing it with learned potentials"}, "values": {"infrared_active_lines": 15, "strongest_line_cm-1": null}, "ground_state": {"method": "r²SCAN", "program": "dft", "energy_above_hull_meV_per_atom": 0, "magnetic_order": "none"}, "notes_on_the_results": {"notes": ["In r²SCAN the gap is only 0.07 eV, under our limit of 0.1 eV, below which the response to a field may not be converged. So the spectrum's numbers are only as calculated, and none but the number of lines counts as a value.", "The second strongest line, at 256 cm⁻¹, is 84% as strong as the strongest, so a small error could make them change places.", "The Born charges, as means over directions and each element's atoms, are 4.42 for La, 0.05 for Cu, −2.74 for P and −3.41 for O. A line's dipole needn't follow from the mean Born charges, since their principal values run from 2.90 to 5.38 for La, from −0.30 to 0.43 for Cu and from −3.40 to −1.51 for P."]}, "run_times": {"this_property": ["r²SCAN DFPT Γ-point phonons, permittivity and Born charges with their ground state (12 atoms, 160 k-points, 1,080-point k-mesh for the density and further k-points of its own for the field's response): 4.2 min on 16 vCPUs (AMD EPYC)."]}}